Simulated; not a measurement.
{"series": "Pairs of Au on a site of Si with a defect on a site of Si in silicon, at the charge 0", "what_changes": "the partner", "about": "These values are gathered from the members' own records, and the series may have further members that aren't given here. A pair of members is compared in the methods that have both. The methods disagree on it if two put it in opposite orders, each by more than any stated margin, and it's otherwise too close to tell if one is within that margin. Signs are counted likewise. A percentage is null where the mean size is within the margin. Agreement between methods doesn't show that they're right.", "quantities": [{"quantity": "the relaxation volume, in Å³", "methods_and_checks": ["Plane-wave PAW DFT, from supercells' stresses, with each method on its own lattice. Against measurements, and as a share of their mean size, HSE06 missed the volumes of 12 dopants in Si, Ge, GaAs and diamond by 20% on average, the pressure shifts of 16 levels in Si, Ge, GaAs and InP by 19%, and the traceless dipoles of 6 defects in Si and diamond by 26%, with every clear sign right. Most of those levels' shifts are largely the band's own. No other host was checked, and so no oxide or nitride."], "members": [{"member": "Al on a site of Si", "HSE06": 7.9, "DD-r²SCAN": 7.5, "r²SCAN": 7.4}, {"member": "B on a site of Si", "HSE06": -15.7, "DD-r²SCAN": -15.5, "r²SCAN": -15.5}, {"member": "Bi on a site of Si", "HSE06": 18.1, "DD-r²SCAN": 18.2, "r²SCAN": 18.6}, {"member": "C on a site of Si", "HSE06": -22.1, "DD-r²SCAN": -21.8, "r²SCAN": -21.8}, {"member": "Ga on a site of Si", "HSE06": 7.5, "DD-r²SCAN": 6.6, "r²SCAN": 6.4}, {"member": "In on a site of Si", "HSE06": 14.7, "DD-r²SCAN": 14.3, "r²SCAN": 14.2}, {"member": "N on a site of Si", "HSE06": -18.0, "DD-r²SCAN": -17.8, "r²SCAN": -17.8}, {"member": "S on a site of Si", "HSE06": 2.7, "DD-r²SCAN": 2.7, "r²SCAN": 2.8}, {"member": "Sb on a site of Si", "HSE06": 14.1, "DD-r²SCAN": 14.2, "r²SCAN": 14.5}, {"member": "Se on a site of Si", "HSE06": 8.3, "DD-r²SCAN": 8.3, "r²SCAN": 8.5}, {"member": "Sn on a site of Si", "HSE06": 13.8, "DD-r²SCAN": 13.7, "r²SCAN": 13.9}, {"member": "Te on a site of Si", "HSE06": 16.2, "DD-r²SCAN": 16.2, "r²SCAN": 16.5}], "agreement": {"margin": 0.7, "all methods": {"on_each_member's_sign": {"agree": 12, "disagree": 0}, "on_each_pair's_order": {"agree": 61, "disagree": 0, "too_close_to_tell": 5}}, "DD-r²SCAN against HSE06": {"on_each_member's_sign": {"agree": 12, "disagree": 0}, "on_each_pair's_order": {"agree": 61, "disagree": 0, "too_close_to_tell": 5}, "mean_difference": -0.075, "mean_absolute_difference_as_percent_of_the_mean_size": 1.7, "mean_absolute_difference_in_changes_between_members_as_percent_of_their_mean_size": 2.3}, "r²SCAN against HSE06": {"on_each_member's_sign": {"agree": 12, "disagree": 0}, "on_each_pair's_order": {"agree": 61, "disagree": 0, "too_close_to_tell": 5}, "mean_difference": 0.0167, "mean_absolute_difference_as_percent_of_the_mean_size": 2.8, "mean_absolute_difference_in_changes_between_members_as_percent_of_their_mean_size": 3.1}}}]}